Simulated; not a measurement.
{"property": "how strain changes a point defect's energies", "host": "monoclinic HfO2", "formula": "HfO2", "defect": "Sn on a site of Hf paired with Sn on a site of Hf", "symbol": "Sn_Hf–Sn_Hf", "method": "Plane-wave PAW DFT, in a supercell of 144 sites with one k-point away from Γ, Gaussian smearing of 0.01 eV and no symmetry, at 0 K and without vibrations, dispersion or spin–orbit coupling. Each charge starts from its own lowest site, structure and spin, which a search of many sites, rebonded shapes and random moves had found in r²SCAN and HSE06, without strain and with an older build. HSE06 relaxed the atoms to 0.005 eV/Å without strain, and to 0.01 at each strain of the series. DD-r²SCAN, r²SCAN and HSEsol each moved the atoms again, without strain. Each method has its own lattice and elastic constants, and its cutoff's middle is 510 eV in HSE06, 570 eV in DD-r²SCAN, 570 eV in r²SCAN and 570 eV in HSEsol. DD-r²SCAN is a dielectric-dependent global hybrid on r²SCAN, whose 22.0% of exact exchange is the inverse of r²SCAN's optical permittivity. Each relaxed cell was searched for lower electronic states, with an open shell's net spin held. A strained one starts from the unstrained structure and magnetic order, so another form may come lower under strain. Dipoles come from the stress less the perfect supercell's, averaged over the defect's own symmetry. Charged formation energies have Kumagai and Oba's correction, with r²SCAN's static permittivity and its slope in the strain. Their dipoles take the band edge's own slope, in place of the program's estimated offset.", "known_error": "Against measurements, and as a share of their mean size, HSE06 missed the volumes of 12 dopants in Si, Ge, GaAs and diamond by 20% on average, the pressure shifts of 16 levels in Si, Ge, GaAs and InP by 19%, and the traceless dipoles of 6 defects in Si and diamond by 26%, with every clear sign right. Most of those levels' shifts are largely the band's own. No other host was checked, and so no oxide or nitride.", "definitions": "Strain and stress are positive in tension. The conventional cell's a lies along x and its b in the plane of x and y, and tensors are listed as xx, yy, zz, yz, xz and xy. The elastic dipole is minus the formation energy's slope in the strain, with the atoms' chemical potentials fixed. The relaxation volume is that energy's slope in the pressure, where 1 Å³ is 6.24 meV/GPa. It's the crystal's change of volume at a fixed number of sites. An atom's listed neighbours are only its nearest, and may leave out bonds that are over about a tenth longer. A charged defect's values depend on where its electrons go, and have the Fermi level tied to the valence band's top unless they name the conduction band. Where a strain splits either edge, dipoles and slopes take its mean, while the series takes the highest valence state and the lowest conduction one. Under biaxial strain the crystal is a film on the named plane with a free face, and under uniaxial stress a bar along the named direction with free sides, both by linear elasticity. The values hold only for the printed form and its copies under the host's symmetry. Any form on an unlike site or along an unlike bond wasn't strained, though it can lie close in energy and have slopes of the other sign.", "notes": ["By the search it can also take the charge -4, at which it wasn't strained.", "All the methods share a supercell and k-point that needn't have the host's symmetry. Where an unpaired electron has nearly equal orbitals to choose from, that can pick one or turn the dipole.", "r²SCAN has no value for the charge +1, since a carrier spread over the supercell."], "host_crystal": {"space_group": "P2_1/c", "a_b_c_Å": {"HSE06": [5.127, 5.174, 5.302], "DD-r²SCAN": [5.102, 5.164, 5.274], "r²SCAN": [5.113, 5.182, 5.295], "HSEsol": [5.083, 5.153, 5.247]}, "β_in_HSE06_degrees": 99.6, "volume_per_atom_Å3": {"HSE06": 11.56, "DD-r²SCAN": 11.42, "r²SCAN": 11.53, "HSEsol": 11.3}, "bulk_modulus_GPa": {"HSE06": 209, "DD-r²SCAN": 202, "r²SCAN": 195, "HSEsol": 197}, "elastic_constants_in_HSE06_GPa": {"C11": 358, "C12": 180, "C13": 107, "C15": 45, "C22": 421, "C23": 174, "C25": -9, "C33": 305, "C35": 2, "C44": 97, "C46": -11, "C55": 101, "C66": 141}, "band_gap_eV": {"HSE06": 5.72, "DD-r²SCAN": 6.59, "r²SCAN": 4.59, "HSEsol": 5.64}, "gap_under_pressure_meV_per_GPa": {"HSE06": 0.4, "DD-r²SCAN": 7.8, "r²SCAN": 5.4, "HSEsol": 11.3}, "dipole_to_add_per_unit_charge_for_the_conduction_band_in_HSE06_eV": [0.9, 1.7, -2.1, 0.0, -2.7, 0.0]}, "states": [{"charge": 1, "net_spin_μB": 1, "structure_in_HSE06": {"point_group_within_0.04_Å": "1", "in_words": "One Sn has 6 O at 2.02 to 2.19 Å, and lies on a site of Hf, which in the perfect crystal has 7 neighbours at a mean 2.15 Å. One Sn has 6 O at 2.03 to 2.16 Å and 1 O at 2.36 Å, and lies 0.15 Å from a site of Hf, which in the perfect crystal has 7 neighbours at a mean 2.15 Å. The largest moments, in μB, are 0.74 on O.", "nearest_atoms_Å": ["Sn -0.17 -1.16 1.30", "Sn 0.17 1.16 -1.30", "O 1.53 -2.23 1.57", "O 1.94 2.12 -1.08", "O 0.98 0.30 0.43", "O -0.44 2.49 -2.75", "O -0.87 -2.49 -0.15", "O -1.39 0.04 -0.50", "O 0.58 -0.41 3.11", "O -0.86 2.63 -0.16", "O -1.74 -0.03 2.16", "O 1.48 -0.35 -2.13", "O -1.28 -2.65 2.44", "O -0.86 -0.03 -3.06"]}, "Bader_charges_and_volumes_in_HSE06": "Sn +2.62 e and 9.8 Å³; Sn +2.63 e and 9.7 Å³; the perfect host's Hf +2.77 e and 9.8 Å³; the perfect host's O -1.39 e and 12.5 Å³", "elastic_dipole_eV": {"HSE06": [1.3, -1.1, 4.5, 1.4, 3.3, -2.7], "DD-r²SCAN": [0.2, -1.5, 3.3, 1.4, 3.1, -3.3], "HSEsol": [0.5, -1.0, 2.3, 1.2, 3.0, -2.5]}, "relaxation_volume_Å3": {"HSE06": 1.5, "DD-r²SCAN": 0.8, "HSEsol": 0.4}, "relaxation_volume_with_the_Fermi_level_at_the_conduction_band_Å3": {"HSE06": 1.5, "DD-r²SCAN": 2.0, "HSEsol": 2.2}, "slopes_of_the_formation_energy": {"meV_per_%_of_biaxial_strain": {"(0 0 1)": {"HSE06": 50, "DD-r²SCAN": 54, "HSEsol": 35}}, "meV_per_%_of_strain_under_uniaxial_stress": {"[1 0 0]": {"HSE06": 4, "DD-r²SCAN": 10, "HSEsol": 8}}}}, {"charge": 0, "net_spin_μB": 0, "structure_in_HSE06": {"point_group_within_0.1_Å": "1", "in_words": "One Sn has 6 O at 2.03 to 2.20 Å, and lies on a site of Hf, which in the perfect crystal has 7 neighbours at a mean 2.15 Å. One Sn has 6 O at 2.03 to 2.21 Å and 1 O at 2.42 Å, and lies on a site of Hf, which in the perfect crystal has 7 neighbours at a mean 2.15 Å.", "nearest_atoms_Å": ["Sn -0.21 -1.11 1.30", "Sn 0.21 1.11 -1.30", "O 1.49 -2.18 1.57", "O 1.92 2.18 -1.04", "O 1.34 -0.38 -2.11", "O 0.93 0.40 0.54", "O -0.90 -2.46 -0.13", "O -0.47 2.49 -2.74", "O -1.40 0.06 -0.49", "O 0.52 -0.41 3.16", "O -1.78 0.01 2.17", "O -1.33 -2.62 2.46", "O -0.89 2.65 -0.15", "O -0.98 -0.01 -3.09"]}, "Bader_charges_and_volumes_in_HSE06": "Sn +2.62 e and 9.8 Å³; Sn +2.62 e and 9.7 Å³", "elastic_dipole_eV": {"HSE06": [0.4, -3.2, 3.2, 0.2, 2.9, -0.1], "DD-r²SCAN": [-0.3, -4.1, 2.5, 0.2, 2.7, -0.1], "r²SCAN": [1.1, -2.1, 2.8, 0.3, 2.5, 0.0], "HSEsol": [0.1, -3.1, 2.3, 0.3, 2.4, 0.0]}, "relaxation_volume_Å3": {"HSE06": 0.6, "DD-r²SCAN": 0.2, "r²SCAN": 1.0, "HSEsol": 0.3}, "slopes_of_the_formation_energy": {"meV_per_%_of_biaxial_strain": {"(0 0 1)": {"HSE06": 67, "DD-r²SCAN": 76, "r²SCAN": 45, "HSEsol": 58}}, "meV_per_%_of_strain_under_uniaxial_stress": {"[1 0 0]": {"HSE06": 2, "DD-r²SCAN": 1, "r²SCAN": -4, "HSEsol": 1}}}}, {"charge": -2, "net_spin_μB": 0, "structure_in_HSE06": {"point_group_within_0.1_Å": "1", "in_words": "One Sn has 3 O at 2.15 to 2.23 Å and 2 O at 2.49 to 2.56 Å, and lies 0.23 Å from a site of Hf, which in the perfect crystal has 7 neighbours at a mean 2.15 Å. One Sn has 6 O at 1.97 to 2.13 Å, and lies 0.17 Å from a site of Hf, which in the perfect crystal has 7 neighbours at a mean 2.15 Å. The host's other largest moves are O by 0.36 Å, O by 0.34 Å and O by 0.34 Å.", "nearest_atoms_Å": ["Sn -1.33 1.31 0.28", "Sn 1.33 -1.31 -0.28", "O 0.52 0.24 0.62", "O -0.42 -2.29 -0.48", "O 2.03 -2.57 1.22", "O 0.58 -0.55 -2.09", "O 2.44 -2.76 -1.37", "O 2.91 -0.13 -1.09", "O -0.33 3.05 -0.48", "O -0.71 2.08 2.27", "O -2.37 -0.27 -1.36", "O -2.82 -0.32 1.57", "O 2.73 -0.02 1.69"]}, "Bader_charges_and_volumes_in_HSE06": "Sn +1.55 e and 16.1 Å³; Sn +2.61 e and 9.7 Å³", "elastic_dipole_eV": {"HSE06": [28.6, 16.0, 18.9, 0.6, 4.1, 4.7], "DD-r²SCAN": [30.3, 16.0, 21.2, 0.7, 4.2, 4.8], "r²SCAN": [28.7, 16.0, 19.6, 0.6, 4.1, 4.5], "HSEsol": [29.7, 15.7, 21.4, 0.6, 3.8, 4.5]}, "relaxation_volume_Å3": {"HSE06": 16.7, "DD-r²SCAN": 18.8, "r²SCAN": 18.3, "HSEsol": 19.2}, "relaxation_volume_with_the_Fermi_level_at_the_conduction_band_Å3": {"HSE06": 16.6, "DD-r²SCAN": 16.3, "r²SCAN": 16.5, "HSEsol": 15.6}, "slopes_of_the_formation_energy": {"meV_per_%_of_biaxial_strain": {"(0 0 1)": {"HSE06": -258, "DD-r²SCAN": -248, "r²SCAN": -248, "HSEsol": -243}}, "meV_per_%_of_strain_under_uniaxial_stress": {"[1 0 0]": {"HSE06": -181, "DD-r²SCAN": -202, "r²SCAN": -186, "HSEsol": -199}}}}], "levels": [{"transition": "(+1/0)", "above_the_valence_band_eV": {"HSE06": 0.22, "DD-r²SCAN": 0.68, "HSEsol": 0.16}, "growth_of_its_distance_from_the_valence_band_meV_per_GPa": {"HSE06": -6, "DD-r²SCAN": -3, "HSEsol": -1}, "growth_of_its_distance_from_the_conduction_band_meV_per_GPa": {"HSE06": 6, "DD-r²SCAN": 11, "HSEsol": 12}}, {"transition": "(0/-2)", "notes": ["These charges' lowest forms are different centres, on unlike sites, along unlike axes or with their parts exchanged. So this level and its shifts hold only if the defect can move from one to the other."], "above_the_valence_band_eV": {"HSE06": 4.45, "DD-r²SCAN": 5.13, "r²SCAN": 3.75, "HSEsol": 4.6}, "growth_of_its_distance_from_the_valence_band_meV_per_GPa": {"HSE06": 50, "DD-r²SCAN": 58, "r²SCAN": 54, "HSEsol": 59}, "growth_of_its_distance_from_the_conduction_band_meV_per_GPa": {"HSE06": -50, "DD-r²SCAN": -50, "r²SCAN": -48, "HSEsol": -48}}], "agreement_of_the_methods": "Each of the defect's volumes and slopes has 3 to 4 methods. Of the 14 that aren't close to zero, they agree on every sign, and their range is a median 33% of the largest size. They agree on the order of the charges' volumes.", "series_in_HSE06": {"hydrostatic_pressure": {"volume_change_%": [-1.5, 0.0, 1.5], "pressure_GPa": [3.05, 0.0, -3.16], "band_gap_eV": [5.732, 5.718, 5.723], "charge_+1": {"change_in_formation_energy_meV": [21, 0, -40], "the_same_at_the_conduction_band_meV": [35, 0, -35], "mean_distance_from_Sn_to_its_6_nearest_O_Å": [2.088, 2.093, 2.098]}, "charge_0": {"change_in_formation_energy_meV": [8, 0, -16], "mean_distance_from_Sn_to_its_6_nearest_O_Å": [2.093, 2.097, 2.102]}, "charge_-2": {"change_in_formation_energy_meV": [336, 0, -315], "mean_distance_from_Sn_to_its_3_nearest_O_Å": [2.182, 2.181, 2.184], "mean_distance_from_Sn_to_its_6_nearest_O_Å": [2.067, 2.07, 2.076]}, "(+1/0)_above_the_valence_band_eV": [0.207, 0.221, 0.245], "(0/-2)_between_different_centres_above_the_valence_band_eV": [4.617, 4.453, 4.304]}, "biaxial_strain_on_(0 0 1)": {"strain_%": [-2.0, -1.0, 0.0, 1.0, 2.0], "stress_GPa": [-8.91, -4.41, 0.0, 4.24, 8.28], "volume_change_per_unit_strain": 1.08, "band_gap_eV": [5.882, 5.782, 5.718, 5.67, 5.63], "rise_of_the_valence_top_beyond_its_mean_slope_meV": [-37, -8, 0, -7, -28], "charge_+1": {"change_in_formation_energy_meV": [-168, -65, 0, 35, 43], "the_same_at_the_conduction_band_meV": [-4, -1, 0, -13, -45], "mean_distance_from_Sn_to_its_6_nearest_O_Å": [2.067, 2.08, 2.093, 2.107, 2.12]}, "charge_0": {"change_in_formation_energy_meV": [-173, -76, 0, 58, 100], "mean_distance_from_Sn_to_its_6_nearest_O_Å": [2.071, 2.083, 2.097, 2.111, 2.125]}, "charge_-2": {"change_in_formation_energy_meV": [495, 253, 0, -257, -514], "mean_distance_from_Sn_to_its_3_nearest_O_Å": [2.153, 2.168, 2.181, 2.193, 2.201], "mean_distance_from_Sn_to_its_6_nearest_O_Å": [2.055, 2.062, 2.07, 2.079, 2.086]}, "(+1/0)_above_the_valence_band_eV": [0.216, 0.209, 0.221, 0.244, 0.278], "(0/-2)_between_different_centres_above_the_valence_band_eV": [4.787, 4.618, 4.453, 4.295, 4.146]}, "uniaxial_stress_along_[1 0 0]": {"strain_%": [-1.0, 0.0, 1.0], "stress_GPa": [-2.48, 0.0, 2.59], "volume_change_per_unit_strain": 0.49, "band_gap_eV": [5.737, 5.718, 5.7], "charge_+1": {"change_in_formation_energy_meV": [-5, 0, 1], "the_same_at_the_conduction_band_meV": [14, 0, -17], "mean_distance_from_Sn_to_its_6_nearest_O_Å": [2.091, 2.093, 2.096]}, "charge_0": {"change_in_formation_energy_meV": [-2, 0, 2], "mean_distance_from_Sn_to_its_6_nearest_O_Å": [2.096, 2.097, 2.099]}, "charge_-2": {"change_in_formation_energy_meV": [176, 0, -183], "mean_distance_from_Sn_to_its_3_nearest_O_Å": [2.184, 2.181, 2.179], "mean_distance_from_Sn_to_its_6_nearest_O_Å": [2.07, 2.07, 2.071]}, "(+1/0)_above_the_valence_band_eV": [0.224, 0.221, 0.222], "(0/-2)_between_different_centres_above_the_valence_band_eV": [4.542, 4.453, 4.361]}}, "run_times": ["HSE06 relaxation and search for lower states of the perfect supercell, in the DFT code (144 atoms): 42 s on one H200.", "HSE06 relaxation and search for lower states, in the DFT code, 3 runs (144 atoms): 42 to 47 s each on one H100.", "HSE06 relaxations and searches for lower states under strain of the perfect supercell, in the DFT code, 2 runs (144 atoms): 76 to 92 s each on one H200.", "HSE06 relaxations and searches for lower states under strain of the perfect supercell, in the DFT code (144 atoms): 138 s on one H100.", "HSE06 relaxations and searches for lower states under strain, in the DFT code, 3 runs (144 atoms): 313 to 333 s each on one H100.", "DD-r²SCAN relaxation and search for lower states of the perfect supercell, in the DFT code (144 atoms): 56 s on one H200.", "DD-r²SCAN relaxation and search for lower states, in the DFT code, 3 runs (144 atoms): 58 to 70 s each on one H100.", "r²SCAN relaxation and search for lower states of the perfect supercell, in the DFT code (144 atoms): 178 s on 16 vCPUs (AMD EPYC).", "r²SCAN relaxation and search for lower states, in the DFT code, 3 runs (144 atoms): 286 to 407 s each on 16 vCPUs (Intel Xeon 6975P-C, Intel Xeon Platinum 8488C).", "HSEsol relaxation and search for lower states of the perfect supercell, in the DFT code (144 atoms): 58 s on one H100.", "HSEsol relaxation and search for lower states, in the DFT code, 3 runs (144 atoms): 62 to 70 s each on one H100."]}